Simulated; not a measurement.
{"formula": "Cu3GeO4", "space_group": "I-42m", "property": "orbital make-up of the electronic states", "method": {"name": "r²SCAN+U (U = 3 eV on Cu), with Löwdin's projections of the states", "program": "our DFT code", "known_error": "In our tests on eleven compounds of Cr to Ni, VASP's U, which acts on other orbitals than our DFT code's, gave the d states 1 to 9 points more of the valence edge, in one made the lowest empty state another band's, and moved the d states' centre up by up to 0.4 eV and the anion's p down by up to 0.6 in the five where those were compared, while another choice of orbitals often changes a share by 10 to 60% of itself."}, "notes": ["Our DFT code projects the states on free atoms' orbitals, made orthogonal by Löwdin's method, and our own script averages over energy, so counts and shares are approximate.", "A shell's centre is the mean energy of the middle 80% of its filled states, over all its element's atoms, and its marks are the means around their 10% and 90% points. Its count includes its share of the bonds, so a formally empty shell has one too.", "What a shell has below the lowest energy that is counted, as in the 2s bands of N, O and F, is left out, so its count can be short.", "Energies are from the Fermi level, and states are counted down to −12 eV, or −17 for Ge 4s. A shell may have gaps between its marks, so its centre is a mean and needn't be a level. Weight in a distant band can pull a mark far out, and the centre too.", "The U lowers the filled states of the shell that it acts on and raises the empty ones, so these figures depend on its size.", "Densities of states are of both spins, and are converged to about 5%, except beside narrow peaks and in dips. Those at the Fermi level are averaged over about 0.1 eV, so beside a steep edge they take in its tail.", "The rest of the states lies in shells that aren't named, such as most elements' outer s, or in no orbital, as between the atoms. Most metals' empty p shells aren't projected on, so their neighbours' counts and shares take in part of that weight.", "The remaining notes are on the crystal's structure and ground state.", "r²SCAN+U can choose the wrong magnetic order, or give one to a crystal that really has none."], "caution": "The crystal's structure or ground state is in some doubt; see the notes after the results.", "values": {"filled_shells": {"Cu 3d": {"electrons_per_atom": 9.6, "centre_eV": -2.14, "lower_mark_eV": -5.1, "upper_mark_eV": -0.6}, "Ge 4s": {"electrons_per_atom": 0.5, "centre_eV": -9.08, "lower_mark_eV": -9.2, "upper_mark_eV": -6.4}, "Ge 4p": {"electrons_per_atom": 1.0, "centre_eV": -6.23, "lower_mark_eV": -7.0, "upper_mark_eV": -2.4}, "O 2p": {"electrons_per_atom": 5.1, "centre_eV": -4.88, "lower_mark_eV": -7.3, "upper_mark_eV": -1.5}}, "states_at_the_fermi_level_per_eV_per_atom": 0.18, "mean_states_per_eV_per_atom_in_ranges_from_the_fermi_level": {"−1.5 to 0 eV": 1.19, "−0.3 to 0 eV": 0.46, "0 to 0.3 eV": 0.29, "0 to 1.5 eV": 0.097}, "shares_at_the_fermi_level_percent": {"Cu 3d": 71, "O 2p": 26, "the rest": 3}, "states_at_the_fermi_level_per_eV_per_atom_of_its_element": {"Cu 3d": 0.35, "Ge 4s": 0.003, "Ge 4p": 0.007, "O 2p": 0.094}}, "structure": {"cell": {"a": 4.534, "c": 9.146}, "sites": [["Cu", "2a", 0, 0, 0], ["Cu", "4d", 0, 0.5, 0.25], ["Ge", "2b", 0, 0, 0.5], ["O", "8i", 0.2282, 0.2282, 0.3926]], "relaxed_in": "r²SCAN+U (U = 3 eV on Cu)", "starting_structure": "a guess, made by putting other elements into a known structure and scaling its cell"}, "ground_state": {"method": "r²SCAN+U", "program": "our DFT code", "energy_above_hull_meV_per_atom": 107, "magnetic_order": "ferromagnetic", "kind_of_order_is_decided_in_this_method": false}, "notes_on_the_results": {"notes": ["Within 1.5 eV of the Fermi level the density of states, per eV and atom and averaged over about 0.1 eV, is highest (2.25) at the lower end of that range. Within 1.5 eV of the Fermi level it is lowest (0.010) at +0.60 eV.", "The remaining notes are on the crystal's structure and ground state.", "The magnetic order is undecided, since the lowest states are too close to rank with confidence.", "The gap depends on the order: in r²SCAN+U and on the same k-points, another state, with opposed spins and no net moment, has a gap of 0.23 eV.", "The electrons with a U may settle in several states, and this is the lowest that a search found in this cell.", "The crystal comes out as a metal with its U, which suits insulators: a U favours moments, and an order of charges or orbitals that would open a gap can be missed."]}, "run_times": {"this_property": ["Our DFT code, r²SCAN+U single point with density of states (8 atoms, 9×9×9 k-mesh, 16×16×16 k-mesh for the density of states, spin-polarised): 51 s on 16 vCPUs (AMD EPYC)."]}}